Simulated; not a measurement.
{"formula": "K2LuIO6", "space_group": "Fm-3m", "property": "orbital make-up of the electronic states", "method": {"name": "r²SCAN, with Löwdin's projections of the states", "program": "our DFT code", "known_error": "In our tests on 61 crystals, our DFT code and VASP agreed within 0.05 eV on a centre and 1 point on a share nine times in ten, but another choice of orbitals often changes a share by 10 to 60% of itself, and typically moves a centre by 0.1 eV, or by 0.3 for an early metal's d and 0.7 for a metal's p."}, "notes": ["Our DFT code projects the states on free atoms' orbitals, made orthogonal by Löwdin's method, and our own script averages over energy, so counts and shares are approximate.", "A shell's centre is the mean energy of the middle 80% of its filled states, over all its element's atoms, and its marks are the means around their 10% and 90% points. Its count includes its share of the bonds, so a formally empty shell has one too.", "What a shell has below the lowest energy that is counted, as in the 2s bands of N, O and F, is left out, so its count can be short.", "Energies are from the valence-band top, and states are counted down to −12 eV, or −17 for K 3p. A shell may have gaps between its marks, so its centre is a mean and needn't be a level. Weight in a distant band can pull a mark far out, and the centre too.", "The shares of the highest filled and the lowest empty state are means over any states that are degenerate with them. Those within 0.3 eV can differ, since a flatter band nearby can outweigh that state.", "The d shell of Lu is wide enough to take in part of the neighbours' states, so its weight in the filled states can be too high.", "r²SCAN puts Lu's filled 4f levels too high, so their centre is too shallow.", "These states are calculated without spin–orbit coupling, which would split I 5p and Lu 4f.", "The remaining notes are on the crystal's structure and ground state.", "The gap in r²SCAN is typically 20 to 30% too narrow, by our tests."], "caution": "Some of these results are doubtful; see the notes after them.", "structure": {"cell": {"a": 8.143}, "sites": [["K", "8c", 0.25, 0.25, 0.25], ["Lu", "4a", 0, 0, 0], ["I", "4b", 0.5, 0.5, 0.5], ["O", "24e", 0.2693, 0, 0]], "relaxed_in": "r²SCAN", "starting_structure": "a guess, made by putting other elements into another crystal's structure, and relaxing or resizing it with learned potentials"}, "values": {"filled_shells": {"K 3p": {"electrons_per_atom": 6.0, "centre_eV": -11.23, "lower_mark_eV": -11.4, "upper_mark_eV": -11.0}, "Lu 5d": {"electrons_per_atom": 1.3, "centre_eV": -3.22, "lower_mark_eV": -8.5, "upper_mark_eV": -1.2}, "Lu 4f": {"electrons_per_atom": 14.0, "centre_eV": -2.14, "lower_mark_eV": -2.5, "upper_mark_eV": -1.6}, "I 5p": {"electrons_per_atom": 1.4, "centre_eV": -6.23, "lower_mark_eV": -6.6, "upper_mark_eV": -5.5}, "O 2p": {"electrons_per_atom": 5.0, "centre_eV": -2.18, "lower_mark_eV": -5.7, "upper_mark_eV": -0.4}}, "shares_within_0.3_eV_of_the_valence_band_top_percent": {"O 2p": 97, "Lu 4f": 2, "the rest": 1}, "shares_within_0.3_eV_of_the_conduction_band_bottom_percent": {"O 2p": 43, "Lu 5d": 5, "the rest": 52}, "shares_of_the_highest_filled_state_percent": {"O 2p": 100}, "shares_of_the_lowest_empty_state_percent": {"O 2p": 41, "the rest": 59}}, "ground_state": {"method": "r²SCAN", "program": "our DFT code", "energy_above_hull_meV_per_atom": 0, "magnetic_order": "none"}, "notes_on_the_results": {"notes": ["The highest energy at which K 3p holds most of the states is −11.09 eV, with no empty range between that and the next filled states.", "The rest of the states lies in shells that aren't named, such as most elements' outer s, or in no orbital, as between the atoms. At the conduction-band bottom it is so large that the named shells are a poor description. Most metals' empty p shells aren't projected on, so their neighbours' counts and shares take in part of that weight."]}, "run_times": {"this_property": ["Our DFT code, r²SCAN single point with density of states (10 atoms, 6×6×6 k-mesh, 12×12×12 k-mesh for the density of states): 6 s on 16 vCPUs (Intel Xeon)."]}}